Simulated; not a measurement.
{"formula": "Li5ThO5", "space_group": "C2/m", "property": "orbital make-up of the electronic states", "method": {"name": "r²SCAN, with Löwdin's projections of the states", "program": "our DFT code", "known_error": "In our tests on 61 crystals, our DFT code and VASP agreed within 0.05 eV on a centre and 1 point on a share nine times in ten, but another choice of orbitals often changes a share by 10 to 60% of itself, and typically moves a centre by 0.1 eV, or by 0.3 for an early metal's d and 0.7 for a metal's p."}, "notes": ["Our DFT code projects the states on free atoms' orbitals, made orthogonal by Löwdin's method, and our own script averages over energy, so counts and shares are approximate.", "A shell's centre is the mean energy of the middle 80% of its filled states, over all its element's atoms, and its marks are the means around their 10% and 90% points. Its count includes its share of the bonds, so a formally empty shell has one too.", "What a shell has below the lowest energy that is counted, as in the 2s bands of N, O and F, is left out, so its count can be short.", "Energies are from the Fermi level, and states are counted down to −12 eV. A shell may have gaps between its marks, so its centre is a mean and needn't be a level. Weight in a distant band can pull a mark far out, and the centre too.", "Densities of states are of both spins, and are converged to about 5%, except beside narrow peaks and in dips. Those at the Fermi level are averaged over about 0.1 eV, so beside a steep edge they take in its tail.", "The rest of the states lies in shells that aren't named, such as most elements' outer s, or in no orbital, as between the atoms. Most metals' empty p shells aren't projected on, so their neighbours' counts and shares take in part of that weight.", "The d shell of Th is wide enough to take in part of the neighbours' states, so its weight in the filled states and at the Fermi level can be too high.", "The f shell of Th is empty in the free atom, so its count is mixed in from other states, and its weight in the filled states and at the Fermi level depends much on the projection.", "These states are calculated without spin–orbit coupling, which would split Th 5f and Th 6d.", "The remaining notes are on the crystal's structure and ground state.", "r²SCAN can give a metal moments that are too large, or that the real one lacks, and can choose the wrong order."], "caution": "The crystal's structure or ground state is in some doubt; see the notes after the results.", "values": {"filled_shells": {"Th 6d": {"electrons_per_atom": 1.6, "centre_eV": -2.89, "lower_mark_eV": -3.6, "upper_mark_eV": -1.7}, "Th 5f": {"electrons_per_atom": 0.8, "centre_eV": -1.66, "lower_mark_eV": -2.7, "upper_mark_eV": -0.5}, "O 2p": {"electrons_per_atom": 5.0, "centre_eV": -1.85, "lower_mark_eV": -3.2, "upper_mark_eV": -0.7}}, "states_at_the_fermi_level_per_eV_per_atom": 0.25, "mean_states_per_eV_per_atom_in_ranges_from_the_fermi_level": {"−1.5 to 0 eV": 0.66, "−0.3 to 0 eV": 0.22, "0 to 0.3 eV": 0.29, "0 to 1.5 eV": 0.06}, "shares_at_the_fermi_level_percent": {"O 2p": 81, "Th 5f": 7, "the rest": 11}, "states_at_the_fermi_level_per_eV_per_atom_of_its_element": {"Th 6d": 0.011, "Th 5f": 0.2, "O 2p": 0.44}}, "structure": {"cell": {"a": 10.544, "b": 4.479, "c": 6.284, "beta": 116.26}, "sites": [["Li", "2a", 0, 0, 0], ["Li", "4i", 0.2729, 0, 0.1667], ["Li", "4i", 0.3119, 0, 0.6368], ["Th", "2c", 0, 0, 0.5], ["O", "2d", 0, 0.5, 0.5], ["O", "4i", 0.1445, 0, 0.3097], ["O", "4i", 0.1986, 0, 0.8262]], "relaxed_in": "r²SCAN", "starting_structure": "a guess, made by putting other elements into a known structure and scaling its cell"}, "ground_state": {"method": "r²SCAN", "program": "our DFT code", "energy_above_hull_meV_per_atom": 192, "magnetic_order": "ferromagnetic", "kind_of_order_is_decided_in_this_method": false}, "notes_on_the_results": {"notes": ["Within 1.5 eV of the Fermi level the density of states, per eV and atom and averaged over about 0.1 eV, is highest (1.10) at −1.25 eV. Within 1.5 eV of the Fermi level it is lowest (0.000) at the upper end of that range.", "The remaining notes are on the crystal's structure and ground state.", "The magnetic order is undecided, since the lowest states are too close to rank with confidence.", "The ground state's Fermi level lies about 0.4 eV below a gap of about 3.5 eV, with 1 hole between them for every 11 atoms. The crystal's carriers and moments are those of holes in its anions' p bands. A functional without exact exchange spreads such holes too far, and so can a hybrid on the same symmetric structure. A real crystal would probably trap them, on single anions or in bonds between two, and not be a magnetic metal."]}, "run_times": {"this_property": ["Our DFT code, r²SCAN single point with density of states (11 atoms, 567 k-points, 3,072-point k-mesh for the density of states, spin-polarised): 1.8 min on 16 vCPUs (Intel Xeon)."]}}